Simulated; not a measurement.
{"material": "P6/mmm TaB₂(0001) on R-3m Ba₃P₂O₈(0001)", "family": "metals on semiconductors and insulators", "design": {"substrate": "Ba3P2O8", "film": "TaB2", "fit": 1}, "method": "One abrupt interface between two stoichiometric slabs in vacuum, at 0 K, with the film strained to the substrate. Indices are on the axes of each space group's standard setting. Each crystal was relaxed beforehand in r²SCAN+rVV10 in VASP. The learned potential PET-MAD ranked its faces and endings, and with D3 chose the arrangement, and but for magnetic metals and some other magnets set the film's thinning and inner displacements and each slab's far face, which DFT holds as they are. r²SCAN+rVV10 in our DFT code (PAW, 480 eV, dipole correction) relaxed up to 6 Å on each side of the interface, and the same atoms of each slab alone, for up to three pairs of endings. The values are those of the pair with the highest work of separation less the cost of its two cuts, which is the potential's less what the bare slabs gain in DFT. Band edges are those of the unstrained bulk crystals in HSE06, plus any spin–orbit shift from r²SCAN in VASP, lined up by the atoms' potentials in each slab's middle, and followed to the interface along any field there.", "check_against_measurements": {"summary": "The barriers were compared with published measurements on 249 pairs, whatever face was measured and with a pair's two barriers related by its measured gap, and were 0.45 eV off for electrons and 0.53 for holes (root mean square), with the largest misses on wide gaps. Their differences between two substrates under one metal beat predicting none, though for electrons only narrowly without the gaps of over 5 eV, but those between two metals on one substrate didn't: they were 0.44 eV off against 0.38, though 70% of those measured at 0.2 eV or more had the right sign. The works were compared with those of 62 pairs, mostly from liquid drops on ceramics or glass and then raised by 28% (the median by which the solid metals' calculated surface energies exceed their liquids' measured surface tensions), and were 0.76 J/m² too high on average, most of all on nitrides, SiC and diamond, and their differences were worse than predicting none (1.04 against 0.54 J/m²). The dipole is unchecked. Where two metals' barriers were calculated to differ by 0.65 eV or more, the measured difference was typically a third of that, so a ranking of metals is the calculation's, and may not hold in real contacts. The 25 electron barriers that were calculated at 0.6 eV or less, with 1.5 eV or more for holes, were 0.5 eV too low on average. About a fifth of the library was added after this comparison: most of its magnets, ordered alloys and semimetals, every crystal of over 24 atoms, and those with Pr, Nd or a noble gas. Eleven electron barriers with those metals, seven of them Cr's, were then 0.77 eV off, or 0.43 without Cr on BN, which was 2.2 eV too low. Three more were stopped unfinished.", "properties": {"electron barrier": {"bar": "missed, with an error in a change of substrate of 0.63 eV, against a bar of 0.40 and 1.31 for predicting no change", "least_change_taken_as_resolved": "0.65 eV"}, "hole barrier": {"bar": "missed, with an error in a change of substrate of 0.80 eV, against a bar of 0.40 and 1.71 for predicting no change", "least_change_taken_as_resolved": "0.8 eV"}}, "failed": {"a barrier's change between two metals on one substrate": "an error of 0.44 eV, against a bar of 0.40 and 0.38 for predicting no change", "work of separation": "an error in a change of 1.04 J/m², against a bar of 0.45 and 0.54 for predicting no change"}}, "known_limit": "Against measurements of liquid metals on crystals with a gap, this method's works of separation did worse than predicting no change. They are those of ideal, clean faces, and can be many times the measured ones, above all on diamond, SiC and nitrides. Our DFT code often warns that a k-mesh, which is shifted off Γ, lacks the crystal's symmetry. For 107 bulk crystals with that warning, the HSE06 gaps were within 0.1 eV of VASP's. Its effect on the slabs is untested.", "warnings": ["Nothing tests how far the two crystals would react in time, or whether this interface could be grown. Other faces, endings or oxygen contents can give very different values."], "substrate": {"formula": "Ba3P2O8", "space_group": "R-3m", "lattice_lengths_A": [5.575, 5.575, 20.902], "face": "(0001)", "cells_in_the_ending": 1, "outer_planes_before_relaxing": "Ba, O₃ at 0.5 Å, P at 1.1 Å, BaO₂ at 2.6 Å", "on_the_relaxed_bare_face": "each element's outermost atom lies at a depth of 0.0 Å for Ba, 0.4 Å for O and 0.9 Å for P", "hse06_gap_eV": 7.06, "r2scan_rvv10_gap_without_spin_orbit_coupling_eV": 5.98, "spin_orbit_coupling_included": true, "bare_ionisation_energy_eV": 5.31, "bare_electron_affinity_eV": -1.75}, "film": {"formula": "TaB2", "space_group": "P6/mmm", "lattice_lengths_A": [3.082, 3.082, 3.31], "face": "(0001)", "cells_in_the_ending": 1, "outer_planes_before_relaxing": "B₂, Ta at 1.7 Å", "on_the_relaxed_bare_face": "each element's outermost atom lies at a depth of 0.0 Å for B and 1.6 Å for Ta", "note": "The lattice lengths are the unstrained crystal's, and the bare levels the strained film's.", "bare_work_function_eV": 6.25}, "fit": "3 cells of TaB₂(0001) on 1 of Ba₃P₂O₈(0001), with [01-10] along [1-210], in 26.9 Å² and 75 atoms; the film is strained by +4.4% and +4.4% in the plane and −2.4% along its normal", "values": {"electron_barrier_eV": 6.19, "hole_barrier_eV": 0.87, "work_of_separation_J_per_m2": 0.47, "shortest_distance_across_A": 3.44, "interface_dipole_eV": 1.81}, "standard_errors": {}, "definitions": {"electron_barrier_eV": "The substrate's conduction edge less the Fermi level.", "hole_barrier_eV": "The Fermi level less the substrate's valence edge.", "work_of_separation_J_per_m2": "The energy to part the interface into two relaxed slabs, with the film still strained.", "shortest_distance_across_A": "The shortest distance between an atom of the substrate and one of the film.", "interface_dipole_eV": "How far joining raises the film's levels against the substrate's, from where a common vacuum level puts them."}, "search": ["the learned potential PET-MAD, with D3's dispersion, relaxed 32 placings of 2 pairs of endings, and has a work of separation of 0.56 J/m² for this one", "Ba₃P₂O₈ ends, before relaxing and in one cell of its face, in Ba, O₃ at 0.5 Å, P at 1.1 Å, BaO₂ at 2.6 Å", "TaB₂ ends, before relaxing and in one cell of its face, in B₂, Ta at 1.7 Å"], "other_endings": ["in the same DFT with TaB₂ ending in Ta, B₂ at 1.7 Å, which ranks 0.16 J/m² behind: electron barrier 5.69 eV, hole barrier 1.37 eV, dipole +0.94 eV and work of separation 0.35 J/m², with a bare work function of 4.88 eV for TaB₂ and Ta–Ba nearest across (its joined cell's furthest atom, of Ta, moved 0.18 Å)"], "bonding": "shortest distance across 3.44 Å (B–Ba, the film's atom first); contacts within 1.17 times their covalent radii and 0.7 Å of both atoms' shortest: B–Ba 22.3 per nm² at 3.44–3.45 Å", "structure": {"cell_A": [[5.575, 0.0, 0.0], [-2.788, 4.828, 0.0], [0.0, 0.0, 46.08]], "symbols": "Ba O O O P O Ba O P O O O Ba Ba O O O P O Ba O P O O O Ba Ba O O O P O Ba O P O O O Ba Ta B B Ta B B Ta B B Ta B B Ta B B Ta B B Ta B B Ta B B Ta B B Ta B B Ta B B Ta B B", "substrate_atoms": 39, "positions_from_the_learned_potential_A": [[-2.79, 4.83, 6.56], [4.04, 2.33, 7.0], [1.53, 2.34, 6.99], [2.78, 0.16, 6.99], [2.79, 1.61, 7.53], [2.78, 1.6, 9.07], [0.0, 3.22, 9.03], [2.79, 4.83, 9.09], [0.0, 0.0, 10.63], [1.53, 4.1, 11.15], [-1.53, 4.1, 11.15], [0.0, 1.45, 11.15], [2.79, 1.61, 11.69], [-0.0, 3.22, 13.41], [1.26, 0.73, 13.95], [4.32, 0.73, 13.95], [2.79, 3.37, 13.95], [-2.79, 4.83, 14.48], [0.0, 0.0, 16.02], [2.79, 1.61, 16.03], [-0.0, 3.22, 16.05], [-0.0, 3.22, 17.58], [-1.26, 2.49, 18.11], [1.26, 2.49, 18.11], [0.0, 4.67, 18.11], [0.0, 0.0, 18.65], [2.79, 1.61, 20.38], [1.26, 3.95, 20.87], [-1.26, 3.95, 20.87], [-0.0, 1.76, 20.87], [-0.0, 3.22, 21.4], [-0.01, 3.22, 22.93], [0.0, 0.0, 23.04], [2.78, 1.61, 22.96], [2.79, 1.61, 24.51], [1.53, 0.89, 25.04], [4.04, 0.88, 25.03], [2.79, 3.06, 25.04], [-0.0, 3.22, 25.54], [5.57, 0.01, 39.52], [1.85, 3.23, 38.04], [3.71, 0.01, 38.04], [-0.0, 0.01, 36.37], [1.85, 3.23, 34.78], [3.71, 0.01, 34.78], [-0.0, 0.01, 33.17], [1.86, 3.23, 31.57], [3.71, 0.01, 31.57], [-0.0, 0.01, 29.97], [1.84, 3.23, 28.4], [0.92, 4.83, 28.4], [2.78, 1.62, 39.52], [1.85, 0.01, 38.04], [0.92, 1.62, 38.04], [2.78, 1.62, 36.37], [1.85, 0.01, 34.78], [0.92, 1.62, 34.78], [2.78, 1.62, 33.17], [1.85, 0.01, 31.57], [0.92, 1.62, 31.57], [2.78, 1.62, 29.96], [-0.93, 4.83, 28.39], [0.92, 1.63, 28.4], [-0.01, 3.23, 39.52], [-0.93, 1.62, 38.04], [3.71, 3.23, 38.04], [-0.0, 3.23, 36.37], [-0.93, 1.62, 34.78], [-1.86, 3.23, 34.78], [-0.0, 3.23, 33.17], [4.64, 1.62, 31.57], [3.71, 3.23, 31.57], [-0.0, 3.23, 30.0], [-0.93, 1.63, 28.4], [-1.85, 3.23, 28.4]], "relaxed_positions_A": [[-2.79, 4.83, 6.56], [4.04, 2.33, 7.0], [1.53, 2.34, 6.99], [2.78, 0.16, 6.99], [2.79, 1.61, 7.53], [2.78, 1.6, 9.07], [0.0, 3.22, 9.03], [2.79, 4.83, 9.09], [0.0, 0.0, 10.63], [1.53, 4.1, 11.15], [-1.53, 4.1, 11.15], [0.0, 1.45, 11.15], [2.79, 1.61, 11.69], [0.0, 3.22, 13.41], [1.26, 0.73, 13.95], [4.32, 0.73, 13.95], [2.79, 3.37, 13.95], [-2.79, 4.83, 14.48], [0.0, 0.0, 16.02], [2.79, 1.61, 16.03], [0.0, 3.22, 16.05], [0.0, 3.22, 17.58], [-1.26, 2.49, 18.11], [1.26, 2.49, 18.11], [0.0, 4.67, 18.11], [0.0, 0.0, 18.65], [2.79, 1.61, 20.38], [1.26, 3.95, 20.91], [-1.26, 3.95, 20.9], [-0.0, 1.76, 20.91], [-0.0, 3.22, 21.43], [-0.0, 3.22, 22.96], [0.0, 0.0, 23.03], [2.78, 1.61, 22.99], [2.79, 1.61, 24.54], [1.53, 0.89, 25.07], [4.04, 0.89, 25.06], [2.79, 3.06, 25.06], [-0.0, 3.22, 25.53], [5.57, 0.01, 39.57], [1.85, 3.23, 38.09], [3.71, 0.01, 38.09], [-0.0, 0.01, 36.43], [1.85, 3.23, 34.84], [3.71, 0.01, 34.84], [-0.0, 0.01, 33.22], [1.86, 3.23, 31.62], [3.71, 0.01, 31.62], [-0.0, 0.01, 30.05], [1.84, 3.23, 28.45], [0.92, 4.82, 28.45], [2.78, 1.62, 39.57], [1.85, 0.01, 38.09], [0.92, 1.62, 38.09], [2.78, 1.62, 36.43], [1.85, 0.01, 34.84], [0.93, 1.62, 34.84], [2.78, 1.62, 33.22], [1.85, 0.02, 31.62], [0.92, 1.61, 31.62], [2.78, 1.62, 30.05], [-0.92, 4.82, 28.45], [0.92, 1.63, 28.45], [-0.01, 3.23, 39.57], [-0.93, 1.62, 38.09], [3.71, 3.23, 38.09], [-0.0, 3.23, 36.43], [-0.93, 1.62, 34.84], [-1.86, 3.23, 34.84], [-0.0, 3.23, 33.22], [4.64, 1.62, 31.62], [3.71, 3.22, 31.62], [-0.0, 3.23, 30.09], [-0.92, 1.63, 28.45], [-1.85, 3.23, 28.45]], "largest_force_eV_per_A": 0.025}, "run_times": ["structure search with the learned potential PET-MAD and D3 (75 atoms): 162 s on 16 vCPUs (AMD EPYC).", "r²SCAN+rVV10 potentials and edges of a bulk crystal in our DFT code (13 atoms): 5 s on 16 vCPUs (AMD EPYC).", "HSE06 band edges of a bulk crystal in our DFT code (13 atoms): 21 s on 16 vCPUs (Intel Xeon).", "r²SCAN+rVV10 relaxation of a slab in our DFT code, 5 runs (36 to 75 atoms): 34 to 242 s each on 16 vCPUs (AMD EPYC).", "r²SCAN+rVV10 single point of a slab in our DFT code, 5 runs (36 to 75 atoms): 48 to 183 s each on 16 vCPUs (AMD EPYC)."]}